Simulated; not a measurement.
{"formula": "Sr5Pt2Ag", "space_group": "I4/mcm", "property": "core-level binding energy in X-ray photoemission", "of": {"line": "Pt 4f7/2"}, "method": {"name": "HSE06 without the valence electrons' spin–orbit coupling, with a core electron lifted to the Fermi level on one atom in a supercell of 64 atoms, and the valence electrons relaxed (ΔSCF)", "program": "dft", "known_error": "In our tests without moments, this calculation in HSE06 put 15 measured lines of elements past Ti too low by 0.4 to 2.8 eV, so only differences between one element's crystals should be set against measurements."}, "notes": ["The energies are the calculation's own, with no measured line to set their scale. In the supercell, the DFT code's search for a lower state of the electrons was off. Satellites, vibrations and surfaces are left out."], "values": {"binding_energy_from_the_fermi_level_eV": 70.04, "counted_from": "the Fermi level"}, "structure": {"cell": {"a": 8.2, "c": 15.383}, "sites": [["Sr", "4c", 0, 0, 0], ["Sr", "16l", 0.1693, 0.6693, 0.1333], ["Pt", "8h", 0.3754, 0.8754, 0], ["Ag", "4a", 0, 0, 0.25]], "relaxed_in": "r²SCAN", "starting_structure": "a guess, made by putting other elements into another crystal's structure, and relaxing or resizing it with learned potentials"}, "ground_state": {"method": "r²SCAN", "program": "dft", "energy_above_hull_meV_per_atom": 2, "magnetic_order": "none"}, "notes_on_the_results": {"notes": ["The same calculation in plain r²SCAN gives 71.15 eV. Part of that difference is the core's own, and alike in all of the element's crystals."]}, "run_times": {"this_property": ["HSE06 single point (16 atoms, 72 k-points): 5.6 min on 16 vCPUs (AMD EPYC).", "HSE06 ΔSCF core-level binding energy from a ground state and a spin-polarised core-hole run (64 atoms, 18 k-points): 4.7 h on 32 vCPUs (Intel Xeon).", "r²SCAN single point (16 atoms, 72 k-points): 17 s on 4 vCPUs (AMD EPYC).", "r²SCAN ΔSCF core-level binding energy from a ground state and a spin-polarised core-hole run (64 atoms, 18 k-points): 23 min on 16 vCPUs (AMD EPYC).", "Together these used 157 vCPU-hours."]}}